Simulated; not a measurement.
{"series": "Local modes of Mo_In–O_i in bixbyite In₂O₃, by charge", "what_changes": "the charge", "about": "These values are gathered from the members' own records, and the series may have further members that aren't given here. A pair of members is compared in the methods that have both. The methods disagree on it if two put it in opposite orders, each by more than any stated margin, and it's otherwise too close to tell if one is within that margin. Signs are counted likewise. A percentage is null where the mean size is within the margin. Agreement between methods doesn't show that they're right.", "quantities": [{"quantity": "the harmonic wavenumber of the highest local vibrational mode of the defect's light atoms and their neighbours, in cm⁻¹", "methods_and_checks": ["Plane-wave PAW DFT in VASP, by finite displacements, in cells of 64 to 224 sites. Each method relaxes the defect itself, on one fixed lattice. A mode counts as local only outside the host's phonon bands, so a defect with none may still vibrate faster than one whose mode lies in a gap between them. Another method's value is for the mode that is highest in r²SCAN, though it may not be that method's own highest. It's r²SCAN's value times their ratio, which may be from a smaller cell or fewer k-points. A small v is a vacancy. For modes of heavier atoms, r²SCAN passed a check against 45 measured lines in semiconductors, with none in an oxide. It found no mode for one. Its harmonic values of the rest were 2.0% off on average and 9% at worst, and its changes between defects in one host were 8% off, with the right sign in 269 of the 270 that were over 3%. HSE06 was about 2% off, and PBEsol and RPBE 3 to 4% too low."], "members": [{"member": "0", "note": "In r²SCAN it lies 29% above the host's phonon bands. The light atom with the largest share is O (62%), which is nearest to Mo at 1.82 Å and In at 2.19 Å.", "r²SCAN": 808.0, "HSE06": 831.0, "PBEsol": 766.0, "RPBE": 785.0}, {"member": "+1", "note": "In r²SCAN it lies 33% above the host's phonon bands. The light atom with the largest share is O (58%), which is nearest to Mo at 1.79 Å and In at 2.21 Å.", "r²SCAN": 838.0, "HSE06": 870.0, "PBEsol": 813.0, "RPBE": 818.0}, {"member": "+3", "note": "In r²SCAN it lies 49% above the host's phonon bands. The light atom with the largest share is O (48%), which is nearest to O at 1.45 Å and Mo at 2.01 Å.", "r²SCAN": 934.0, "HSE06": 1024.0, "PBEsol": 927.0, "RPBE": 903.0}], "agreement": {"margin": 10.0, "all methods": {"on_each_member's_sign": {"agree": 3, "disagree": 0}, "on_each_pair's_order": {"agree": 3, "disagree": 0}}, "HSE06 against r²SCAN": {"on_each_member's_sign": {"agree": 3, "disagree": 0}, "on_each_pair's_order": {"agree": 3, "disagree": 0}, "mean_difference": 48.3, "mean_absolute_difference_as_percent_of_the_mean_size": 5.6, "mean_absolute_difference_in_changes_between_members_as_percent_of_their_mean_size": 53.2}, "PBEsol against r²SCAN": {"on_each_member's_sign": {"agree": 3, "disagree": 0}, "on_each_pair's_order": {"agree": 3, "disagree": 0}, "mean_difference": -24.7, "mean_absolute_difference_as_percent_of_the_mean_size": 2.9, "mean_absolute_difference_in_changes_between_members_as_percent_of_their_mean_size": 27.8}, "RPBE against r²SCAN": {"on_each_member's_sign": {"agree": 3, "disagree": 0}, "on_each_pair's_order": {"agree": 3, "disagree": 0}, "mean_difference": -24.7, "mean_absolute_difference_as_percent_of_the_mean_size": 2.9, "mean_absolute_difference_in_changes_between_members_as_percent_of_their_mean_size": 8.7}}}]}